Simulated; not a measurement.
{"series": "Paramagnetic defects on a site of Hf in Hf₀.₅Zr₀.₅O₂ in hafnia's polar orthorhombic form, with Hf and Zr in alternate (001) planes, at the charge +2", "what_changes": "what is there (a small v is a vacancy)", "about": "These values are gathered from the members' own records, and the series may have further members that aren't given here. A pair of members is compared in the methods that have both. The methods disagree on it if two put it in opposite orders, each by more than any stated margin, and it's otherwise too close to tell if one is within that margin. Signs are counted likewise. A percentage is null where the mean size is within the margin. Agreement between methods doesn't show that they're right.", "quantities": [{"quantity": "the principal hyperfine coupling of ¹⁷⁷Hf, for the shell and along the axis where it's largest in HSE06, in MHz", "methods_and_checks": ["These are calculated by DFT in VASP, in HSE06, a dielectric-dependent PBE0, r²SCAN and PBEsol, all at HSE06's static structure, with no spin–orbit coupling. Even in the hybrids, a small isotropic part can be off by tens of per cent or more for that reason, as each record's tests on radicals show. Each cell has one k-point. For the same spin density a coupling goes as 1/S. Against measured couplings, HSE06's median error in size was 7% for nuclei other than transition-metal guests' own, which passed our check, and 39% for those, which missed it: d³ and d⁵ ions were too small, and the d⁷ and d⁸ ions of Co, Ni and Cu too large."], "members": [{"member": "Cu_Hf, S = 3/2", "note": "a small coupling of Zr is rough; perhaps not the lowest state", "HSE06": -9.43, "DD-PBE0": -9.02, "r²SCAN": -9.06, "PBEsol": -7.55}, {"member": "Fe_Hf, S = 2", "note": "another state is close; a small coupling of Zr is rough; perhaps not the lowest state", "HSE06": -2.93, "DD-PBE0": -2.98, "r²SCAN": -3.36, "PBEsol": -3.11}, {"member": "La_Hf, S = 3/2", "note": "another state is close; a small coupling of Zr is rough; perhaps not the lowest state", "HSE06": -11.1, "DD-PBE0": -10.5, "r²SCAN": -10.5, "PBEsol": -8.54}, {"member": "Ti_Hf, S = 1", "note": "a small coupling of Zr is rough; the PAW file's error in its metal's a is large; perhaps not the lowest state", "HSE06": -7.71, "DD-PBE0": -7.32, "r²SCAN": -7.88, "PBEsol": -6.76}], "agreement": {"margin": 1.0, "all methods": {"on_each_member's_sign": {"agree": 4, "disagree": 0}, "on_each_pair's_order": {"agree": 4, "disagree": 0, "too_close_to_tell": 2}}, "DD-PBE0 against HSE06": {"on_each_member's_sign": {"agree": 4, "disagree": 0}, "on_each_pair's_order": {"agree": 6, "disagree": 0}, "mean_difference": 0.337, "mean_absolute_difference_as_percent_of_the_mean_size": 4.7, "mean_absolute_difference_in_changes_between_members_as_percent_of_their_mean_size": 7.5}, "r²SCAN against HSE06": {"on_each_member's_sign": {"agree": 4, "disagree": 0}, "on_each_pair's_order": {"agree": 6, "disagree": 0}, "mean_difference": 0.0925, "mean_absolute_difference_as_percent_of_the_mean_size": 5.0, "mean_absolute_difference_in_changes_between_members_as_percent_of_their_mean_size": 13.8}, "PBEsol against HSE06": {"on_each_member's_sign": {"agree": 4, "disagree": 0}, "on_each_pair's_order": {"agree": 4, "disagree": 0, "too_close_to_tell": 2}, "mean_difference": 1.3, "mean_absolute_difference_as_percent_of_the_mean_size": 17.9, "mean_absolute_difference_in_changes_between_members_as_percent_of_their_mean_size": 34.9}}}, {"quantity": "the principal hyperfine coupling of ¹⁷O, for the shell and along the axis where it's largest in HSE06, in MHz", "methods_and_checks": ["These are calculated by DFT in VASP, in HSE06, a dielectric-dependent PBE0, r²SCAN and PBEsol, all at HSE06's static structure, with no spin–orbit coupling. Even in the hybrids, a small isotropic part can be off by tens of per cent or more for that reason, as each record's tests on radicals show. Each cell has one k-point. For the same spin density a coupling goes as 1/S. Against measured couplings, HSE06's median error in size was 7% for nuclei other than transition-metal guests' own, which passed our check, and 39% for those, which missed it: d³ and d⁵ ions were too small, and the d⁷ and d⁸ ions of Co, Ni and Cu too large."], "members": [{"member": "Cu_Hf, S = 3/2", "note": "a small coupling of Zr is rough; perhaps not the lowest state", "HSE06": -103.0, "DD-PBE0": -101.0, "r²SCAN": -118.0, "PBEsol": -79.6}, {"member": "Fe_Hf, S = 2", "note": "another state is close; a small coupling of Zr is rough; perhaps not the lowest state", "HSE06": -64.8, "DD-PBE0": -60.9, "r²SCAN": -68.3, "PBEsol": -43.4}, {"member": "La_Hf, S = 3/2", "note": "another state is close; a small coupling of Zr is rough; perhaps not the lowest state", "HSE06": -83.6, "DD-PBE0": -79.8, "r²SCAN": -86.3, "PBEsol": -59.5}, {"member": "Ti_Hf, S = 1", "note": "a small coupling of Zr is rough; the PAW file's error in its metal's a is large; perhaps not the lowest state", "HSE06": -150.0, "DD-PBE0": -146.0, "r²SCAN": -162.0, "PBEsol": -96.8}], "agreement": {"margin": 1.0, "all methods": {"on_each_member's_sign": {"agree": 4, "disagree": 0}, "on_each_pair's_order": {"agree": 6, "disagree": 0}}, "DD-PBE0 against HSE06": {"on_each_member's_sign": {"agree": 4, "disagree": 0}, "on_each_pair's_order": {"agree": 6, "disagree": 0}, "mean_difference": 3.42, "mean_absolute_difference_as_percent_of_the_mean_size": 3.4, "mean_absolute_difference_in_changes_between_members_as_percent_of_their_mean_size": 2.2}, "r²SCAN against HSE06": {"on_each_member's_sign": {"agree": 4, "disagree": 0}, "on_each_pair's_order": {"agree": 6, "disagree": 0}, "mean_difference": -8.3, "mean_absolute_difference_as_percent_of_the_mean_size": 8.3, "mean_absolute_difference_in_changes_between_members_as_percent_of_their_mean_size": 16.5}, "PBEsol against HSE06": {"on_each_member's_sign": {"agree": 4, "disagree": 0}, "on_each_pair's_order": {"agree": 6, "disagree": 0}, "mean_difference": 30.5, "mean_absolute_difference_as_percent_of_the_mean_size": 30.4, "mean_absolute_difference_in_changes_between_members_as_percent_of_their_mean_size": 34.9}}}, {"quantity": "the principal hyperfine coupling of ⁹¹Zr, for the shell and along the axis where it's largest in HSE06, in MHz", "methods_and_checks": ["These are calculated by DFT in VASP, in HSE06, a dielectric-dependent PBE0, r²SCAN and PBEsol, all at HSE06's static structure, with no spin–orbit coupling. Even in the hybrids, a small isotropic part can be off by tens of per cent or more for that reason, as each record's tests on radicals show. Each cell has one k-point. For the same spin density a coupling goes as 1/S. Against measured couplings, HSE06's median error in size was 7% for nuclei other than transition-metal guests' own, which passed our check, and 39% for those, which missed it: d³ and d⁵ ions were too small, and the d⁷ and d⁸ ions of Co, Ni and Cu too large."], "members": [{"member": "Cu_Hf, S = 3/2", "note": "a small coupling of Zr is rough; perhaps not the lowest state", "HSE06": 4.9, "DD-PBE0": 4.61, "r²SCAN": 4.53, "PBEsol": 3.88}, {"member": "Fe_Hf, S = 2", "note": "another state is close; a small coupling of Zr is rough; perhaps not the lowest state", "HSE06": -4.87, "DD-PBE0": -5.06, "r²SCAN": -5.12, "PBEsol": -6.35}, {"member": "La_Hf, S = 3/2", "note": "another state is close; a small coupling of Zr is rough; perhaps not the lowest state", "HSE06": -8.51, "DD-PBE0": -8.43, "r²SCAN": -7.82, "PBEsol": -6.68}, {"member": "Ti_Hf, S = 1", "note": "a small coupling of Zr is rough; the PAW file's error in its metal's a is large; perhaps not the lowest state", "HSE06": 6.67, "DD-PBE0": 6.22, "r²SCAN": 5.98, "PBEsol": 4.69}], "agreement": {"margin": 1.0, "all methods": {"on_each_member's_sign": {"agree": 4, "disagree": 0}, "on_each_pair's_order": {"agree": 4, "disagree": 0, "too_close_to_tell": 2}}, "DD-PBE0 against HSE06": {"on_each_member's_sign": {"agree": 4, "disagree": 0}, "on_each_pair's_order": {"agree": 6, "disagree": 0}, "mean_difference": -0.212, "mean_absolute_difference_as_percent_of_the_mean_size": 4.0, "mean_absolute_difference_in_changes_between_members_as_percent_of_their_mean_size": 3.1}, "r²SCAN against HSE06": {"on_each_member's_sign": {"agree": 4, "disagree": 0}, "on_each_pair's_order": {"agree": 6, "disagree": 0}, "mean_difference": -0.155, "mean_absolute_difference_as_percent_of_the_mean_size": 8.0, "mean_absolute_difference_in_changes_between_members_as_percent_of_their_mean_size": 7.7}, "PBEsol against HSE06": {"on_each_member's_sign": {"agree": 4, "disagree": 0}, "on_each_pair's_order": {"agree": 4, "disagree": 0, "too_close_to_tell": 2}, "mean_difference": -0.662, "mean_absolute_difference_as_percent_of_the_mean_size": 25.3, "mean_absolute_difference_in_changes_between_members_as_percent_of_their_mean_size": 21.5}}}]}